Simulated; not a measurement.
{"formula": "HfV(PO4)3", "space_group": "R3c", "property": "orbital make-up of the electronic states", "method": {"name": "r²SCAN, with Löwdin's projections of the states", "program": "our DFT code", "known_error": "In our tests on 61 crystals, our DFT code and VASP agreed within 0.05 eV on a centre and 1 point on a share nine times in ten, but another choice of orbitals often changes a share by 10 to 60% of itself, and typically moves a centre by 0.1 eV, or by 0.3 for an early metal's d and 0.7 for a metal's p."}, "notes": ["Our DFT code projects the states on free atoms' orbitals, made orthogonal by Löwdin's method, and our own script averages over energy, so counts and shares are approximate.", "A shell's centre is the mean energy of the middle 80% of its filled states, over all its element's atoms, and its marks are the means around their 10% and 90% points. Its count includes its share of the bonds, so a formally empty shell has one too.", "What a shell has below the lowest energy that is counted, as in the 2s bands of N, O and F, is left out, so its count can be short.", "Energies are from the valence-band top, and states are counted down to −12 eV. A shell may have gaps between its marks, so its centre is a mean and needn't be a level. Weight in a distant band can pull a mark far out, and the centre too.", "The shares of the highest filled and the lowest empty state are means over any states that are degenerate with them. Those within 0.3 eV can differ, since a flatter band nearby can outweigh that state.", "The rest of the states lies in shells that aren't named, such as most elements' outer s, or in no orbital, as between the atoms. Most metals' empty p shells aren't projected on, so their neighbours' counts and shares take in part of that weight.", "These states are calculated without spin–orbit coupling, which would split Hf 5d.", "The remaining notes are on the crystal's structure and ground state.", "The gap in r²SCAN is typically 20 to 30% too narrow, by our tests."], "structure": {"cell": {"a": 8.623, "c": 21.953}, "sites": [["Hf", "6a", 0, 0, -0.0052], ["V", "6a", 0, 0, 0.2172], ["P", "18b", 0.0673, 0.3771, 0.2754], ["O", "18b", 0.0125, 0.1917, 0.5521], ["O", "18b", 0.0599, 0.1943, 0.2644], ["O", "18b", 0.1279, 0.4564, 0.6178], ["O", "18b", 0.1873, 0.4643, 0.3313]], "relaxed_in": "r²SCAN", "starting_structure": "a guess, made by putting other elements into a known structure and scaling its cell"}, "values": {"filled_shells": {"Hf 5d": {"electrons_per_atom": 1.7, "centre_eV": -4.06, "lower_mark_eV": -7.4, "upper_mark_eV": -1.4}, "V 3d": {"electrons_per_atom": 2.9, "centre_eV": -4.23, "lower_mark_eV": -7.6, "upper_mark_eV": -1.4}, "P 3p": {"electrons_per_atom": 1.0, "centre_eV": -5.17, "lower_mark_eV": -6.6, "upper_mark_eV": -2.2}, "O 2p": {"electrons_per_atom": 5.0, "centre_eV": -2.92, "lower_mark_eV": -6.7, "upper_mark_eV": -0.5}}, "shares_within_0.3_eV_of_the_valence_band_top_percent": {"O 2p": 98, "V 3d": 1, "the rest": 1}, "shares_within_0.3_eV_of_the_conduction_band_bottom_percent": {"V 3d": 69, "O 2p": 27, "P 3p": 1, "the rest": 3}, "shares_of_the_highest_filled_state_percent": {"O 2p": 99, "the rest": 1}, "shares_of_the_lowest_empty_state_percent": {"V 3d": 71, "O 2p": 23, "P 3p": 2, "the rest": 3}}, "ground_state": {"method": "r²SCAN", "program": "our DFT code", "energy_above_hull_meV_per_atom": 51, "magnetic_order": "none"}, "run_times": {"this_property": ["Our DFT code, r²SCAN single point with density of states (34 atoms, 4×4×4 k-mesh, 8×8×8 k-mesh for the density of states): 73 s on 16 vCPUs (AMD EPYC)."]}}